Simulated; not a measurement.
{"property": "local vibrational modes of a defect", "host": "fluorite CaF₂", "formula": "CaF2", "defect": "an interstitial H", "symbol": "H_i", "charge": "-1", "space_group_of_the_host": "Fm-3m", "series": ["Local modes of an interstitial atom in fluorite CaF₂", "Local modes of H_i in fluorite CaF₂, by charge", "Local modes of H_i(-1) across hosts"], "method": "Every value is calculated by DFT, and not measured, in the plane-wave PAW program VASP 6.6.1, and is in the meta-GGA r²SCAN unless it's under another method's name. The cell has 72 sites, on the lattice of r²SCAN in our DFT code, with one mean-value k-point, a cutoff of 500 eV and the PAW files Ca_sv_GW, F_GW_new and H_GW. Its charge has a uniform background, and its forces no correction for that. Each run began with a rough one in PBEsol, from neutral atoms, whose mismatch in charge can set off a BRMIX warning there. The form and spin that it starts from were the lowest at this charge in HSE06, in a search of many sites, shapes and spins in our DFT code, on an earlier build, in which this charge is stable for some Fermi levels. That leaves out states whose carrier spreads into the host's bands. Such a search misses a lower form in about 4% of cases. r²SCAN relaxed that start, and moved the light atom (H#1) by ±0.02 Å along three axes. The other force constants began as the perfect supercell's in r²SCAN, with guessed springs for new bonds. Those that a local mode needs were then calculated, by further moves along it, until at least 95% of it lay along calculated moves. That analysis is by our own code. To compare methods, the screened hybrid HSE06 and the GGAs PBEsol and RPBE were each set to relax the defect in that cell, and to move it there along the highest of those modes, up to three (only the highest of a degenerate set), allowing for a small change in their shape. All keep that one lattice. Each method's own would change its values. There is no dispersion term, spin–orbit coupling, temperature or zero-point expansion of the lattice.", "lab_check": "For modes of H, r²SCAN passed a check against 43 measured lines, mostly stretches, in Si, Ge, III–V and II–VI compounds and oxides. Taking the anharmonic fundamental where one is given, it was 3.3% off on average and 12% at worst, and its changes between defects in one host were 15% off, with the right sign in all 61 that were over 3%. Ten of those stretches have only a harmonic value, which was 5% too high on average. With the same anharmonic shifts, HSE06 was about 4% off (mostly too high), PBEsol 6% (mostly too low) and RPBE 3%. Over both H and heavier atoms, 45 isotope shifts were 4.6% off. Most of the measured lines were read in abstracts, reviews and tables, and no mode in a gap of the host's bands was among them.", "known_error": "In 95 defects in oxides, nitrides and other crystals with wide gaps, a cell of about twice this size changed local modes by 0.5% on average and 2.6% at most, but for one that relaxed otherwise. A 2×2×2 k-mesh changed those of about 120 defects by 0.2% on average and 3% at most. Harder PAW files at 950 eV changed 115 defects' modes by 0.5% on average and 7% at most. Moving every atom changed three defects' by at most 0.2%. A mode near a band's edge can count as local in one cell and not in another, and one can be missed if it's weakly localised, above all in a gap, or if it lies mostly on a displaced neighbour. Under 1,000 cm⁻¹ HSE06's values, which come from its forces, are now and then rough. ", "definitions": "A local mode here lies outside the perfect crystal's phonon bands (over 1% above their top, or in a gap and 2.5% clear of them), and has at least 30% of its kinetic energy on the light atoms and their neighbours. The defect's other atoms may have modes of their own, which are given apart, and only where they were calculated and lie over 2% above the bands. The point group is that of the atoms within about 3 Å of the defect, to 0.05 Å. Modes that it makes degenerate are given as one, at their mean, since the cell's shape and its k-points can split them, and can lower the point group too. Wavenumbers are harmonic unless they're called anharmonic, and are for each element's commonest isotope. Whether a mode shows in infrared absorption or Raman scattering isn't calculated. A light atom's force constants and own wavenumbers are with every other atom held, along its three principal axes, and aren't lines of a spectrum. Its quartiles are those of the wavenumbers among which its kinetic energy along that axis is shared once all atoms move. Inside the host's bands these are rough, since they rest mostly on the perfect crystal's force constants, and are no sharp lines. A small v is a vacancy.", "notes": ["In its shape's description a list of an atom's neighbours stops at twelve, so more can lie within its range of lengths."], "structure_in_r²SCAN": {"shape": "One H lies between the sites, with 8 F at 2.49 to 2.51 Å and 4 Ca at 2.57 to 2.60 Å.", "point_group": "Oh", "atoms_Å": {"H#1": "0.000 0.000 0.000", "F#2": "-1.445 1.441 1.432", "F#3": "1.446 -1.448 -1.427", "F#4": "-1.442 1.443 -1.441", "F#5": "1.446 1.442 -1.442", "F#6": "1.441 -1.448 1.445", "F#7": "1.448 1.444 1.444", "F#8": "-1.447 -1.450 -1.438", "F#9": "-1.446 -1.448 1.447", "Ca#10": "-0.003 0.000 -2.572", "Ca#11": "0.004 -0.006 2.578", "Ca#12": "0.005 2.593 0.000", "Ca#13": "-2.595 -0.007 0.000"}, "largest_force_left_eV/Å": 0.01}, "electrons_in_r²SCAN": {"net_spin_μB": 0, "least_gap_within_one_spin_at_the_k_point_eV": 4.56, "energies_of_other_net_spins_above_it_unrelaxed_eV": {"2 μB": 5.43}}, "top_of_the_host's_phonon_bands_in_r²SCAN": "440 cm⁻¹, from the force constants of a perfect cell of 120 sites. Those lack the long-range field of the longest longitudinal optical waves, which may lie higher, or in a gap. Without that field a gap among the optical bands can also close, and a mode in it then isn't listed.", "local_modes": [{"r²SCAN_wavenumber_cm⁻¹": 959, "degeneracy": 3, "split_in_this_cell_into_cm⁻¹": [967, 957, 953], "lies": "118% above the host's phonon bands", "shares_of_its_kinetic_energy": {"H#1": 0.95}, "isotopes_in_r²SCAN": [{"change": "D in place of H at H#1", "wavenumber_cm⁻¹": 697, "shift_cm⁻¹": -262.1, "ratio_of_H's_to_D's": 1.376}], "by_method_cm⁻¹": {"r²SCAN": 967, "HSE06": 969, "PBEsol": 914, "RPBE": 943}, "methods'_range_as_%_of_their_mean": 5.8}], "light_atoms_in_r²SCAN": [{"atom": "H#1", "neighbours_Å": {"F#2": 2.493, "F#3": 2.495, "F#4": 2.498, "F#5": 2.5, "F#6": 2.502, "F#8": 2.503, "F#7": 2.503, "F#9": 2.506, "Ca#10": 2.572, "Ca#11": 2.578, "Ca#12": 2.593, "Ca#13": 2.595}, "principal_axes": [{"axis": "-0.90 0.36 0.24", "force_constant_eV/Å²": 3.31, "own_wavenumber_cm⁻¹": 945, "quartiles_cm⁻¹": [970, 970, 970]}, {"axis": "0.09 -0.39 0.92", "force_constant_eV/Å²": 3.24, "own_wavenumber_cm⁻¹": 934, "quartiles_cm⁻¹": [960, 960, 960]}, {"axis": "0.42 0.85 0.32", "force_constant_eV/Å²": 3.2, "own_wavenumber_cm⁻¹": 930, "quartiles_cm⁻¹": [950, 950, 950]}], "harmonic_zero_point_energy_saved_by_D_meV": 50}], "bonds_by_method_Å": {"mean from H#1 to F#2, F#3, F#4, F#5, F#6, F#8, F#7 and F#9": {"r²SCAN": 2.5, "HSE06": 2.501, "PBEsol": 2.498, "RPBE": 2.5}}, "host_crystal": {"primitive_cell_Å": ["2.7193 -2.7193 0.0000", "-2.7193 0.0000 -2.7193", "2.7193 2.7193 0.0000"], "supercell_matrices": {"72 sites": [[-2, -3, 0], [-2, -3, -3], [2, -1, 1]]}}, "run_times": ["r²SCAN relaxation, force constants and local modes, in VASP, in the small cell (73 atoms): 1,635 s on 16 vCPUs (AMD EPYC).", "HSE06 relaxation and displacements, in VASP, in the small cell (73 atoms): 1,079 s on 32 vCPUs (AMD EPYC).", "PBEsol relaxation and displacements, in VASP, in the small cell (73 atoms): 258 s on 16 vCPUs (AMD EPYC).", "RPBE relaxation and displacements, in VASP, in the small cell (73 atoms): 331 s on 16 vCPUs (AMD EPYC).", "r²SCAN single point at another spin, in VASP, in the small cell (73 atoms): 159 s on 16 vCPUs (AMD EPYC)."]}